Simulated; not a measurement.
{"material": "Fm-3m SrO(100) on Fm-3m HfO₂(111)", "family": "junctions of semiconductors and insulators", "design": {"substrate": "HfO2 Fm-3m", "film": "SrO", "fit": 1}, "method": "One abrupt interface between two stoichiometric slabs in vacuum, at 0 K, with the film strained to the substrate. Indices are on the axes of each space group's standard setting. Each crystal was relaxed beforehand in r²SCAN+rVV10 in VASP. The learned potential PET-MAD ranked its faces and endings, and with D3 chose the arrangement, and but for magnetic metals and some other magnets set the film's thinning and inner displacements and each slab's far face, which DFT holds as they are. r²SCAN+rVV10 in our DFT code (PAW, 480 eV, dipole correction) relaxed up to 6 Å on each side of the interface, and the same atoms of each slab alone, for up to three pairs of endings. The values are those of the pair with the highest work of separation less the cost of its two cuts, which is the potential's less what the bare slabs gain in DFT. Band edges are those of the unstrained bulk crystals in HSE06, plus any spin–orbit shift from r²SCAN in VASP, lined up by the atoms' potentials in each slab's middle, and followed to the interface along any field there.", "check_against_measurements": {"summary": "The valence offsets were compared with published measurements on 103 pairs, whatever face was measured, and the conduction offsets on 40, many of them derived from measured gaps. They were 0.91 and 0.93 eV off (root mean square). Half of the valence offsets were within 0.38 eV, but 19 missed by over 1 eV, and the worst by 3.9 eV. Sorted afterwards, those with a face that is said to be made neutral by a partly filled plane, or with a warning of a field, did no better than predicting no change, and those with a gap of over 6 eV were about 1.2 eV off. The work and the dipole are unchecked. About a fifth of the library was added after this comparison: most of its magnets, ordered alloys and semimetals, every crystal of over 24 atoms, and those with Pr, Nd or a noble gas.", "properties": {"valence offset": {"bar": "missed, with a mean error in a change of 0.92 eV, against a bar of 0.35 and 1.76 for predicting no change", "least_change_taken_as_resolved": "0.95 eV"}, "conduction offset": {"bar": "missed, with a mean error in a change of 0.70 eV, against a bar of 0.35 and 1.42 for predicting no change", "least_change_taken_as_resolved": "0.95 eV"}}}, "known_limit": "Our DFT code often warns that a k-mesh, which is shifted off Γ, lacks the crystal's symmetry. For 107 bulk crystals with that warning, the HSE06 gaps were within 0.1 eV of VASP's. Its effect on the slabs is untested.", "warnings": ["Nothing tests how far the two crystals would react in time, or whether this interface could be grown. Other faces, endings or oxygen contents can give very different values."], "substrate": {"formula": "HfO2", "space_group": "Fm-3m", "lattice_lengths_A": [5.038, 5.038, 5.038], "face": "(111)", "cells_in_the_ending": 1, "outer_planes_before_relaxing": "O, Hf at 0.7 Å, O at 1.5 Å, O at 2.9 Å", "on_the_relaxed_bare_face": "each element's outermost atom lies at a depth of 0.0 Å for O and 0.8 Å for Hf", "hse06_gap_eV": 5.43, "r2scan_rvv10_gap_without_spin_orbit_coupling_eV": 4.29, "spin_orbit_coupling_included": true, "bare_ionisation_energy_eV": 7.87, "bare_electron_affinity_eV": 2.43}, "film": {"formula": "SrO", "space_group": "Fm-3m", "lattice_lengths_A": [5.149, 5.149, 5.149], "face": "(100)", "cells_in_the_ending": 1, "outer_planes_before_relaxing": "SrO, SrO at 2.6 Å", "on_the_relaxed_bare_face": "each element's outermost atom lies at a depth of 0.0 Å for Sr and 0.1 Å for O", "note": "The lattice lengths are the unstrained crystal's, and the bare levels the strained film's.", "hse06_gap_eV": 4.77, "r2scan_rvv10_gap_without_spin_orbit_coupling_eV": 3.75, "spin_orbit_coupling_included": true, "bare_ionisation_energy_eV": 4.79, "bare_electron_affinity_eV": 0.01}, "fit": "5 cells of SrO(100) on 6 of HfO₂(111), with [011] along [10-1], in 65.9 Å² and 196 atoms; the film is strained by +1.7% and −2.1% in the plane and +0.3% along its normal", "values": {"valence_offset_eV": 2.72, "conduction_offset_eV": 2.06, "work_of_separation_J_per_m2": 0.45, "shortest_distance_across_A": 2.79, "interface_dipole_eV": -0.36, "alignment": "staggered (type II), with the lower conduction edge in HfO₂ and the higher valence edge in SrO"}, "standard_errors": {}, "definitions": {"valence_offset_eV": "The film's valence edge less the substrate's.", "conduction_offset_eV": "The film's conduction edge less the substrate's.", "work_of_separation_J_per_m2": "The energy to part the interface into two relaxed slabs, with the film still strained.", "shortest_distance_across_A": "The shortest distance between an atom of the substrate and one of the film.", "interface_dipole_eV": "How far joining raises the film's levels against the substrate's, from where a common vacuum level puts them."}, "search": ["the learned potential PET-MAD, with D3's dispersion, relaxed 32 placings, and has a work of separation of 0.72 J/m² for this one", "HfO₂ ends, before relaxing and in one cell of its face, in O, Hf at 0.7 Å, O at 1.5 Å, O at 2.9 Å", "SrO ends, before relaxing and in one cell of its face, in SrO, SrO at 2.6 Å"], "other_endings": [], "bonding": "shortest distance across 2.79 Å (Sr–O, the film's atom first); contacts within 1.17 times their covalent radii and 0.7 Å of both atoms' shortest: Sr–O 4.5 per nm² at 2.79–2.87 Å, Sr–Hf 3.0 per nm² at 3.75–3.81 Å", "structure": {"cell_A": [[3.562, 0.0, 0.0], [0.0, 18.511, 0.0], [0.0, 0.0, 50.4]], "symbols": "O Hf O O Hf O O Hf O O Hf O O Hf O O Hf O O Hf O O Hf O O Hf O O Hf O O Hf O O Hf O O Hf O O Hf O O Hf O O Hf O O Hf O O Hf O O Hf O O Hf O O Hf O O Hf O O Hf O O Hf O O Hf O O Hf O O Hf O O Hf O O Hf O O Hf O O Hf O O Hf O O Hf O O Hf O O Hf O O Hf O O Hf O O Hf O O Hf O O Hf O O Hf O O Hf O Sr O Sr O Sr O Sr O Sr O Sr O Sr O Sr O Sr O Sr O Sr O Sr O Sr O Sr O Sr O Sr O Sr O Sr O Sr O Sr O Sr O Sr O Sr O Sr O Sr O Sr O Sr O Sr O Sr O Sr O Sr O Sr O Sr O Sr O Sr O", "substrate_atoms": 126, "positions_from_the_learned_potential_A": [[0.0, 2.06, 6.56], [3.56, 18.5, 7.36], [1.78, 1.03, 8.09], [0.0, 18.51, 9.5], [1.78, 1.03, 10.24], [3.56, 2.06, 10.97], [1.78, 1.03, 12.43], [0.0, 2.06, 13.16], [-0.0, 0.0, 13.89], [0.0, 2.06, 15.34], [-0.0, 0.0, 16.07], [1.78, 1.03, 16.8], [-0.0, 0.0, 18.25], [1.78, 1.03, 18.98], [0.0, 2.06, 19.7], [1.78, 1.06, 21.21], [0.0, 2.07, 21.89], [0.0, 18.5, 22.64], [0.0, 2.02, 24.09], [3.55, 18.47, 24.73], [1.76, 0.97, 25.64], [1.78, 5.14, 6.56], [1.78, 3.08, 7.36], [0.0, 4.11, 8.09], [1.78, 3.08, 9.5], [3.56, 4.11, 10.24], [1.78, 5.14, 10.97], [3.56, 4.11, 12.43], [1.78, 5.14, 13.16], [1.78, 3.09, 13.89], [1.78, 5.14, 15.34], [1.78, 3.09, 16.07], [3.56, 4.11, 16.8], [1.78, 3.09, 18.25], [-0.0, 4.11, 18.98], [1.78, 5.14, 19.7], [0.0, 4.11, 21.2], [1.78, 5.14, 21.9], [1.79, 3.12, 22.72], [1.8, 5.19, 24.17], [1.8, 3.05, 24.82], [0.05, 4.07, 25.66], [0.0, 8.23, 6.56], [3.56, 6.16, 7.36], [1.78, 7.2, 8.09], [0.0, 6.17, 9.5], [1.78, 7.2, 10.24], [3.56, 8.23, 10.97], [1.78, 7.2, 12.43], [0.0, 8.23, 13.16], [-0.0, 6.17, 13.89], [0.0, 8.23, 15.34], [-0.0, 6.17, 16.07], [1.78, 7.2, 16.8], [-0.0, 6.17, 18.25], [1.78, 7.2, 18.98], [0.0, 8.23, 19.7], [1.78, 7.19, 21.21], [3.56, 8.23, 21.89], [0.01, 6.15, 22.69], [3.54, 8.23, 24.08], [0.02, 6.2, 24.81], [1.71, 7.31, 25.68], [1.78, 11.31, 6.56], [1.78, 9.25, 7.36], [0.0, 10.28, 8.09], [1.78, 9.25, 9.5], [3.56, 10.28, 10.24], [1.78, 11.31, 10.97], [3.56, 10.28, 12.43], [1.78, 11.31, 13.16], [1.78, 9.26, 13.89], [1.78, 11.31, 15.34], [1.78, 9.26, 16.07], [3.56, 10.28, 16.8], [1.78, 9.26, 18.25], [3.56, 10.28, 18.98], [1.78, 11.31, 19.7], [3.56, 10.26, 21.18], [1.78, 11.3, 21.86], [1.77, 9.26, 22.67], [1.79, 11.35, 24.03], [1.78, 9.3, 24.78], [0.04, 10.35, 25.58], [0.0, 14.4, 6.56], [3.56, 12.33, 7.36], [1.78, 13.37, 8.09], [0.0, 12.34, 9.5], [1.78, 13.37, 10.24], [3.56, 14.4, 10.97], [1.78, 13.37, 12.43], [0.0, 14.4, 13.16], [-0.0, 12.34, 13.89], [0.0, 14.4, 15.34], [-0.0, 12.34, 16.07], [1.78, 13.37, 16.8], [-0.0, 12.34, 18.25], [1.78, 13.37, 18.98], [0.0, 14.4, 19.7], [1.78, 13.37, 21.18], [3.56, 14.4, 21.84], [0.0, 12.33, 22.6], [3.55, 14.39, 23.99], [0.0, 12.36, 24.69], [1.74, 13.4, 25.55], [1.78, 17.48, 6.56], [1.78, 15.42, 7.36], [0.0, 16.45, 8.09], [1.78, 15.42, 9.5], [3.56, 16.45, 10.24], [1.78, 17.48, 10.97], [3.56, 16.45, 12.43], [1.78, 17.48, 13.16], [1.78, 15.43, 13.89], [1.78, 17.48, 15.34], [1.78, 15.43, 16.07], [3.56, 16.45, 16.8], [1.78, 15.43, 18.25], [-0.0, 16.45, 18.98], [1.78, 17.48, 19.7], [3.56, 16.46, 21.17], [1.78, 17.48, 21.86], [1.78, 15.44, 22.61], [1.79, 17.47, 24.05], [1.78, 15.4, 24.71], [0.04, 16.38, 25.57], [0.82, 7.95, 43.84], [2.6, 6.09, 43.76], [2.6, 6.1, 41.28], [0.82, 7.95, 41.28], [0.82, 7.95, 38.7], [2.6, 6.09, 38.7], [2.6, 6.09, 36.12], [0.82, 7.95, 36.12], [0.82, 7.95, 33.54], [2.6, 6.09, 33.54], [2.6, 6.09, 30.93], [0.82, 7.93, 31.0], [0.84, 7.92, 28.32], [2.65, 6.08, 28.48], [0.82, 4.24, 43.84], [2.6, 2.39, 43.76], [2.6, 2.39, 41.28], [0.82, 4.24, 41.28], [0.82, 4.24, 38.7], [2.6, 2.39, 38.7], [2.6, 2.39, 36.12], [0.82, 4.24, 36.12], [0.82, 4.24, 33.54], [2.6, 2.39, 33.54], [2.6, 2.4, 30.94], [0.82, 4.25, 31.01], [0.77, 4.24, 28.34], [2.57, 2.42, 28.5], [0.82, 0.54, 43.84], [2.6, 17.2, 43.76], [2.6, 17.2, 41.28], [0.82, 0.54, 41.28], [0.82, 0.54, 38.7], [2.6, 17.2, 38.7], [2.6, 17.2, 36.12], [0.82, 0.54, 36.12], [0.82, 0.54, 33.54], [2.6, 17.2, 33.54], [2.6, 17.21, 30.94], [0.82, 0.55, 31.0], [0.87, 0.57, 28.35], [2.58, 17.22, 28.52], [0.82, 15.35, 43.84], [2.6, 13.49, 43.76], [2.6, 13.5, 41.28], [0.82, 15.35, 41.28], [0.82, 15.35, 38.7], [2.6, 13.5, 38.7], [2.6, 13.5, 36.12], [0.82, 15.35, 36.12], [0.82, 15.35, 33.54], [2.6, 13.5, 33.54], [2.6, 13.5, 30.94], [0.81, 15.35, 30.99], [0.77, 15.37, 28.36], [2.65, 13.48, 28.53], [0.82, 11.65, 43.84], [2.6, 9.79, 43.76], [2.6, 9.8, 41.28], [0.82, 11.65, 41.28], [0.82, 11.65, 38.7], [2.6, 9.8, 38.7], [2.6, 9.8, 36.12], [0.82, 11.65, 36.12], [0.82, 11.65, 33.54], [2.6, 9.8, 33.54], [2.6, 9.78, 30.93], [0.82, 11.64, 30.99], [0.83, 11.63, 28.36], [2.55, 9.77, 28.5]], "relaxed_positions_A": [[0.0, 2.06, 6.56], [3.56, 18.5, 7.36], [1.78, 1.03, 8.09], [0.0, 18.51, 9.5], [1.78, 1.03, 10.24], [3.56, 2.06, 10.97], [1.78, 1.03, 12.43], [0.0, 2.06, 13.16], [0.0, 0.0, 13.89], [0.0, 2.06, 15.34], [0.0, 0.0, 16.07], [1.78, 1.03, 16.8], [0.0, 0.0, 18.25], [1.78, 1.03, 18.98], [0.0, 2.06, 19.7], [1.78, 1.09, 21.22], [0.0, 2.08, 21.93], [0.0, 18.47, 22.61], [-0.0, 1.97, 24.07], [3.56, 18.46, 24.75], [1.74, 0.98, 25.62], [1.78, 5.14, 6.56], [1.78, 3.08, 7.36], [0.0, 4.11, 8.09], [1.78, 3.08, 9.5], [3.56, 4.11, 10.24], [1.78, 5.14, 10.97], [3.56, 4.11, 12.43], [1.78, 5.14, 13.16], [1.78, 3.09, 13.89], [1.78, 5.14, 15.34], [1.78, 3.09, 16.07], [3.56, 4.11, 16.8], [1.78, 3.09, 18.25], [0.0, 4.11, 18.98], [1.78, 5.14, 19.7], [0.0, 4.08, 21.18], [1.79, 5.15, 21.96], [1.78, 3.15, 22.77], [1.8, 5.26, 24.2], [1.83, 3.02, 24.9], [0.06, 4.03, 25.6], [0.0, 8.23, 6.56], [3.56, 6.16, 7.36], [1.78, 7.2, 8.09], [0.0, 6.17, 9.5], [1.78, 7.2, 10.24], [3.56, 8.23, 10.97], [1.78, 7.2, 12.43], [0.0, 8.23, 13.16], [0.0, 6.17, 13.89], [0.0, 8.23, 15.34], [0.0, 6.17, 16.07], [1.78, 7.2, 16.8], [0.0, 6.17, 18.25], [1.78, 7.2, 18.98], [0.0, 8.23, 19.7], [1.78, 7.21, 21.21], [3.56, 8.23, 21.93], [0.01, 6.12, 22.67], [3.52, 8.19, 24.05], [0.02, 6.22, 24.86], [1.69, 7.38, 25.7], [1.78, 11.31, 6.56], [1.78, 9.25, 7.36], [0.0, 10.28, 8.09], [1.78, 9.25, 9.5], [3.56, 10.28, 10.24], [1.78, 11.31, 10.97], [3.56, 10.28, 12.43], [1.78, 11.31, 13.16], [1.78, 9.26, 13.89], [1.78, 11.31, 15.34], [1.78, 9.26, 16.07], [3.56, 10.28, 16.8], [1.78, 9.26, 18.25], [3.56, 10.28, 18.98], [1.78, 11.31, 19.7], [3.56, 10.24, 21.16], [1.78, 11.29, 21.89], [1.77, 9.29, 22.68], [1.79, 11.39, 24.03], [1.8, 9.3, 24.83], [0.03, 10.33, 25.51], [0.0, 14.4, 6.56], [3.56, 12.33, 7.36], [1.78, 13.37, 8.09], [0.0, 12.34, 9.5], [1.78, 13.37, 10.24], [3.56, 14.4, 10.97], [1.78, 13.37, 12.43], [0.0, 14.4, 13.16], [0.0, 12.34, 13.89], [0.0, 14.4, 15.34], [0.0, 12.34, 16.07], [1.78, 13.37, 16.8], [0.0, 12.34, 18.25], [1.78, 13.37, 18.98], [0.0, 14.4, 19.7], [1.78, 13.39, 21.17], [3.56, 14.4, 21.86], [0.0, 12.31, 22.57], [3.55, 14.37, 23.96], [-0.0, 12.38, 24.7], [1.73, 13.42, 25.53], [1.78, 17.48, 6.56], [1.78, 15.42, 7.36], [0.0, 16.45, 8.09], [1.78, 15.42, 9.5], [3.56, 16.45, 10.24], [1.78, 17.48, 10.97], [3.56, 16.45, 12.43], [1.78, 17.48, 13.16], [1.78, 15.43, 13.89], [1.78, 17.48, 15.34], [1.78, 15.43, 16.07], [3.56, 16.45, 16.8], [1.78, 15.43, 18.25], [0.0, 16.45, 18.98], [1.78, 17.48, 19.7], [3.56, 16.44, 21.14], [1.78, 17.48, 21.89], [1.77, 15.46, 22.61], [1.79, 17.49, 24.05], [1.79, 15.39, 24.72], [0.03, 16.35, 25.52], [0.83, 7.95, 43.75], [2.61, 6.1, 43.68], [2.61, 6.1, 41.19], [0.83, 7.95, 41.19], [0.83, 7.95, 38.61], [2.61, 6.1, 38.61], [2.61, 6.1, 36.03], [0.83, 7.95, 36.03], [0.83, 7.95, 33.45], [2.61, 6.1, 33.45], [2.61, 6.1, 30.87], [0.83, 7.93, 30.85], [0.85, 7.94, 28.3], [2.67, 6.08, 28.32], [0.83, 4.25, 43.75], [2.61, 2.39, 43.68], [2.61, 2.4, 41.19], [0.83, 4.25, 41.19], [0.83, 4.25, 38.61], [2.61, 2.4, 38.61], [2.61, 2.4, 36.03], [0.83, 4.25, 36.03], [0.83, 4.25, 33.45], [2.61, 2.4, 33.45], [2.61, 2.41, 30.88], [0.82, 4.26, 30.86], [0.79, 4.25, 28.32], [2.58, 2.44, 28.35], [0.83, 0.55, 43.75], [2.61, 17.2, 43.68], [2.61, 17.21, 41.19], [0.83, 0.55, 41.19], [0.83, 0.55, 38.61], [2.61, 17.21, 38.61], [2.61, 17.21, 36.03], [0.83, 0.55, 36.03], [0.83, 0.55, 33.45], [2.61, 17.21, 33.45], [2.61, 17.22, 30.88], [0.83, 0.57, 30.86], [0.88, 0.57, 28.32], [2.6, 17.24, 28.4], [0.83, 15.36, 43.75], [2.61, 13.5, 43.68], [2.61, 13.51, 41.19], [0.83, 15.36, 41.19], [0.83, 15.36, 38.61], [2.61, 13.51, 38.61], [2.61, 13.51, 36.03], [0.83, 15.36, 36.03], [0.83, 15.36, 33.45], [2.61, 13.51, 33.45], [2.61, 13.5, 30.89], [0.82, 15.37, 30.86], [0.79, 15.37, 28.34], [2.67, 13.49, 28.44], [0.83, 11.65, 43.75], [2.61, 9.8, 43.68], [2.61, 9.81, 41.19], [0.83, 11.66, 41.19], [0.83, 11.65, 38.61], [2.61, 9.8, 38.61], [2.61, 9.8, 36.03], [0.83, 11.65, 36.03], [0.83, 11.65, 33.45], [2.61, 9.8, 33.45], [2.61, 9.79, 30.87], [0.83, 11.64, 30.86], [0.85, 11.65, 28.34], [2.55, 9.77, 28.37]], "largest_force_eV_per_A": 0.071}, "run_times": ["structure search with the learned potential PET-MAD and D3 (196 atoms): 419 s on 16 vCPUs (AMD EPYC).", "r²SCAN+rVV10 potentials and edges of a bulk crystal in our DFT code, 2 runs (2 to 3 atoms): 6 to 7 s each on 16 vCPUs (Intel Xeon).", "HSE06 band edges of a bulk crystal in our DFT code, 2 runs (2 to 3 atoms): 6 to 8 s each on 16 vCPUs (Intel Xeon).", "r²SCAN+rVV10 relaxation of a slab in our DFT code, 3 runs (70 to 196 atoms): 50 to 2,528 s each on 16 vCPUs (AMD EPYC, Intel Xeon).", "r²SCAN+rVV10 single point of a slab in our DFT code, 3 runs (70 to 196 atoms): 28 to 367 s each on 16 vCPUs (AMD EPYC)."]}